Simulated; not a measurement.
{"reaction": "SiF4 + SiCl4 → SiClF3 + SiCl3F", "what": "Exchange of ligands in the gas: F on Si changes places with Cl on the Si of SiCl4.", "about": "One reaction of two uncharged molecules in the gas. The first is a precursor for atomic layer or chemical vapour deposition, a fragment of one or the product of its earlier exchanges, and the other a co-reactant, etchant, by-product or radical that it may meet. Such reactions run where doses overlap, and are only analogues of those on a surface. The reaction was listed by rule, so the same pair may react faster in another way, and its molecules may never have been made. Each is taken as a monomer, though some, such as BH3 and many of Al's, dimerise. Formulas show which atoms are joined, and no multiple bonds.", "method": {"program": "PySCF 2.15.1, in Gaussian basis sets with density fitting. Elements beyond Kr have scalar-relativistic core potentials, and lighter ones no relativity.", "search": "The learned potential OrbMol-v2 searched each molecule's shapes, conformers and spins. It sought the path from random guesses with the bonds half made, and by drawing the free molecules together, and followed each saddle down on both sides. Isomers of one complex are taken to interconvert freely.", "structures": "The lowest few forms of each molecule and the lowest path's saddles were relaxed in ωB97X-D3(BJ), in def2-TZVP with def2-SVP on C and H. So were that path's intermediates, and the reactants' complex and the deepest one where the potential binds them by over 34 kJ/mol, in one whole spin. That functional also gave the harmonic vibrations (by finite differences), the dipoles, the Mayer bond orders and the Hirshfeld charges, whose free atoms are spherical, spin-restricted Hartree–Fock ones.", "energies": "Single points on those structures in def2-TZVPD, with no counterpoise correction. ωB97M-V is the main method, and each molecule has the spin that is lowest in it. Open shells are unrestricted, and so is a singlet saddle, pair's complex or molecule with a partly filled d shell, where ωB97X-D3(BJ) finds that lower. Those states were tested for stability only in that functional, from which the others start. The d⁰ molecules of Cr, Ru and Os were tested too, unless a doubt says otherwise, but are taken as open shells only where all four functionals prefer that by 8 kJ/mol or more, since exact exchange favours it. Other singlet molecules are restricted and untested. r²SCAN has no exact exchange, and usually puts barriers too low. Spin–orbit coupling is left out, but for the levels of free O, OH and halogen atoms, which are from separate first-order PBE0 runs in our DFT code.", "CCSD(T)": "On restricted Hartree–Fock orbitals with a frozen core, in def2-TZVPP, plus MP2's change on going to def2-QZVPP. It isn't extrapolated to a complete basis. Transition metals' outer s and p shells, and the d shells of Ga to Br and In to I, are correlated in these valence bases with no counterpoise correction, which overbinds their saddles and complexes (by up to 26 kJ/mol, or 39%, in a few tests in MP2).", "thermal_terms": "Ideal gases at 1 bar, of rigid rotors with unscaled harmonic vibrations, each in one conformer. The entropy of modes under about 100 cm⁻¹ is damped by Grimme's formula. All the methods share these terms.", "rates": "Transition-state theory from the free reactants over each saddle, with Eckart's tunnelling. That is in series with their meeting, as hard spheres 5 Å across, and with the products' parting, by detailed balance with such a meeting (or for a single product, with its falling apart at kT/h). They're forward rates, in the limit of high pressure, with any complex in a steady state. An error of 10 kJ/mol changes one eightfold at 300 °C. The shared entropies' error can be tenfold too, and isn't in the spread."}, "known_errors": ["Against measurements on small molecules, ωB97M-V missed three of our five marks. Its reaction enthalpies are off by 7 kJ/mol on average (8%) in 27 cases with no transition metal, which passed, and by 20 (24%) in 14 with one, which missed. Its 16 rates of abstraction are off threefold on average, which passed. Its 12 other rates are off twentyfold, and their changes between like cases by 106%, which missed. The worst are its only two of transition metals: Ti(NMe2)4 with NH3 is ten million times too slow, for no known reason, and Fe(CO)4 with H2, which changes spin, 20,000 times too fast. Its 20 activation energies are off by 7 kJ/mol (42%), which missed. In that order CCSD(T), which lacks that Ti case, is off by 6%, 16%, elevenfold, eightfold and 21%. Four more cases have no calculated rate. Nearly all the rates are of silanes and germanes, and none is of Mo, W, Ru, Rh or Ir, nor of an exchange between centres, a silylation, an addition to an oxo or a transfer of O.", "In 47 random cases with a rate, most of them small, a separate search from other random starts gave one over ten times higher in 1 (2%), by 300,000 times, and over ten times lower in 2.", "DFT refines only the potential's lowest saddle for a stage, unless that fails. "], "molecules": {"SiF4": {"spin": "singlet", "reacting_bonds": ["Si–F 1.57 Å, order 1.20"], "charges_e": ["Si +0.69"], "dipole_D": 0.0, "symmetry_number": 12}, "SiCl4": {"spin": "singlet", "reacting_bonds": ["Si–Cl 2.02 Å, order 1.25"], "charges_e": ["Si +0.34"], "dipole_D": 0.01, "symmetry_number": 12}, "SiClF3": {"spin": "singlet", "reacting_bonds": ["Si–Cl 2.00 Å, order 1.28"], "charges_e": ["Si +0.59"], "dipole_D": 0.63, "symmetry_number": 3}, "SiCl3F": {"spin": "singlet", "reacting_bonds": ["Si–F 1.58 Å, order 1.18"], "charges_e": ["Si +0.42"], "dipole_D": 0.54, "symmetry_number": 3}}, "reaction_enthalpy_at_298_K_kJ_mol": {"ωB97M-V": 1.6, "PW6B95-D3(BJ)": 3.7, "PBE0-D3(BJ)": 4.7, "r²SCAN-D4": 1.3, "CCSD(T)": 5.0, "range": "3.7 kJ/mol, of values near zero", "signs": "too near zero to tell"}, "of_which_zero_point_kJ_mol": -0.2, "reaction_entropy_at_298_K_J_mol_K": 23.8, "ωB97M-V_reaction_free_energy_at_1_bar_kJ_mol": {"100 °C": -7.3, "200 °C": -9.8, "300 °C": -12.2, "400 °C": -14.7}, "paths": [{"whole_spin": "singlet", "tries": 192, "path": "The lowest found. A lower one may exist.", "stages": [{"saddle_between": "the reactants' complex and the products' complex, by descents in DFT", "imaginary_mode_cm-1": "92i", "enthalpy_over_the_free_reactants_at_298_K_kJ_mol": {"ωB97M-V": 166.9, "PW6B95-D3(BJ)": 164.1, "PBE0-D3(BJ)": 168.6, "r²SCAN-D4": 165.7, "CCSD(T)": 188.3, "range": "24.2 kJ/mol, 14% of their mean size", "signs": "agree"}, "of_which_zero_point_kJ_mol": 1.3, "entropy_at_298_K_J_mol_K": -154.6, "parting": ["Si–F 1.89 Å, order 0.56", "Si–Cl 2.29 Å, order 0.67"], "forming": ["Si–Cl 2.17 Å, order 0.83", "Si–F 1.82 Å, order 0.66"], "charge_on_the_first_reactants_atoms_e": -0.12, "structure_Å": "F 0.00 0.00 0.00; Si 0.08 -1.01 1.23; F -0.65 -0.18 2.34; F -0.07 -2.49 2.40; F 1.64 -1.22 1.33; Cl -2.31 -3.62 3.41; Si -1.03 -3.94 1.88; Cl -1.08 -2.47 0.12; Cl -2.16 -5.22 0.72; Cl 0.62 -5.09 2.15"}]}], "rates": {"°C": [100, 200, 300, 400], "log10_rate_constant_cm3_per_molecule_and_s": {"ωB97M-V": [-38.0, -32.9, -29.6, -27.3], "PW6B95-D3(BJ)": [-37.6, -32.6, -29.3, -27.0], "PBE0-D3(BJ)": [-38.2, -33.1, -29.8, -27.4], "r²SCAN-D4": [-37.8, -32.8, -29.5, -27.2], "CCSD(T)": [-41.0, -35.3, -31.6, -28.9], "range": [3.4, 2.7, 2.3, 1.9]}, "ωB97M-V_log10_chance_per_collision": [-28.4, -23.4, -20.1, -17.8], "ωB97M-V_limited_at_300_°C_by": "a saddle", "ωB97M-V_tunnelling_factor_at_the_highest_saddle": [1.0, 1.0, 1.0, 1.0]}, "run_times": ["search over shapes, conformers and spins, with the learned potential OrbMol-v2, 4 runs (5 atoms): 10 to 21 s each on 4 vCPUs (AMD EPYC, Intel Xeon).", "ωB97X-D3(BJ) relaxations and vibrations, and single points in four functionals, in PySCF, 4 runs (5 atoms): 58 to 105 s each on 8 vCPUs (AMD EPYC).", "search for a reaction's path, with the learned potential OrbMol-v2, 2 runs (10 atoms): 185 to 321 s each on 16 vCPUs (AMD EPYC).", "ωB97X-D3(BJ) saddle search and vibrations, and single points in four functionals, in PySCF (10 atoms): 2,090 s on 16 vCPUs (AMD EPYC).", "CCSD(T) in a triple-zeta basis, and MP2 in that and a quadruple-zeta one, in PySCF (10 atoms): 2,787 s on 32 vCPUs (AMD EPYC).", "CCSD(T) in a triple-zeta basis, and MP2 in that and a quadruple-zeta one, in PySCF, 4 runs (5 atoms): 86 to 212 s each on 8 vCPUs (AMD EPYC)."]}